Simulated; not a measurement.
{"series": "Pairs of F on a site of O with a defect on a site of Ge in rutile GeO2, at the charge 0", "what_changes": "the partner", "about": "These values are gathered from the members' own records, and the series may have further members that aren't given here. A pair of members is compared in the methods that have both. The methods disagree on it if two put it in opposite orders, each by more than any stated margin, and it's otherwise too close to tell if one is within that margin. Signs are counted likewise. A percentage is null where the mean size is within the margin. Agreement between methods doesn't show that they're right.", "quantities": [{"quantity": "the relaxation volume, in Å³", "methods_and_checks": ["Plane-wave PAW DFT, from supercells' stresses, with each method on its own lattice. Against measurements, and as a share of their mean size, HSE06 missed the volumes of 12 dopants in Si, Ge, GaAs and diamond by 20% on average, the pressure shifts of 16 levels in Si, Ge, GaAs and InP by 19%, and the traceless dipoles of 6 defects in Si and diamond by 26%, with every clear sign right. Most of those levels' shifts are largely the band's own. No other host was checked, and so no oxide or nitride."], "members": [{"member": "Al on a site of Ge", "HSE06": 0.8, "DD-r²SCAN": 0.7, "r²SCAN": 0.6}, {"member": "As on a site of Ge", "HSE06": 10.9, "DD-r²SCAN": 10.2, "r²SCAN": 10.9}, {"member": "Ga on a site of Ge", "HSE06": 3.8, "DD-r²SCAN": 3.5, "r²SCAN": 3.6}], "agreement": {"margin": 0.7, "all methods": {"on_each_member's_sign": {"agree": 2, "disagree": 0, "too_close_to_tell": 1}, "on_each_pair's_order": {"agree": 3, "disagree": 0}}, "DD-r²SCAN against HSE06": {"on_each_member's_sign": {"agree": 2, "disagree": 0, "too_close_to_tell": 1}, "on_each_pair's_order": {"agree": 3, "disagree": 0}, "mean_difference": -0.367, "mean_absolute_difference_as_percent_of_the_mean_size": 7.1, "mean_absolute_difference_in_changes_between_members_as_percent_of_their_mean_size": 5.9}, "r²SCAN against HSE06": {"on_each_member's_sign": {"agree": 2, "disagree": 0, "too_close_to_tell": 1}, "on_each_pair's_order": {"agree": 3, "disagree": 0}, "mean_difference": -0.133, "mean_absolute_difference_as_percent_of_the_mean_size": 2.6, "mean_absolute_difference_in_changes_between_members_as_percent_of_their_mean_size": 2.0}}}]}